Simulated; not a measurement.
{"reaction": "Ti(N(CH3)2)3Cp + AlCl3 → Ti(N(CH3)2)3Cl + AlCpCl2", "what": "Exchange of ligands in the gas: Cp on Ti changes places with Cl on the Al of AlCl3.", "abbreviations": {"Cp": "cyclopentadienyl, C5H5"}, "about": "One reaction of two uncharged molecules in the gas. The first is a precursor for atomic layer or chemical vapour deposition, a fragment of one or the product of its earlier exchanges, and the other a co-reactant, etchant, by-product or radical that it may meet. Such reactions run where doses overlap, and are only analogues of those on a surface. The reaction was listed by rule, so the same pair may react faster in another way, and its molecules may never have been made. Each is taken as a monomer, though some, such as BH3 and many of Al's, dimerise. Formulas show which atoms are joined, and no multiple bonds.", "method": {"program": "PySCF 2.15.1, in Gaussian basis sets with density fitting. Elements beyond Kr have scalar-relativistic core potentials, and lighter ones no relativity.", "search": "The learned potential OrbMol-v2 searched each molecule's shapes, conformers and spins. It sought the path from random guesses with the bonds half made, and by drawing the free molecules together, and followed each saddle down on both sides. Isomers of one complex are taken to interconvert freely.", "structures": "The lowest few forms of each molecule and the lowest path's saddles were relaxed in ωB97X-D3(BJ), in def2-TZVP with def2-SVP on C and H. So were that path's intermediates, and the reactants' complex and the deepest one where the potential binds them by over 34 kJ/mol, in one whole spin. That functional also gave the harmonic vibrations (by finite differences), the dipoles, the Mayer bond orders and the Hirshfeld charges, whose free atoms are spherical, spin-restricted Hartree–Fock ones.", "energies": "Single points on those structures in def2-TZVPD, with no counterpoise correction. ωB97M-V is the main method, and each molecule has the spin that is lowest in it. Open shells are unrestricted, and so is a singlet saddle, pair's complex or molecule with a partly filled d shell, where ωB97X-D3(BJ) finds that lower. Those states were tested for stability only in that functional, from which the others start. The d⁰ molecules of Cr, Ru and Os were tested too, unless a doubt says otherwise, but are taken as open shells only where all four functionals prefer that by 8 kJ/mol or more, since exact exchange favours it. Other singlet molecules are restricted and untested. r²SCAN has no exact exchange, and usually puts barriers too low. Spin–orbit coupling is left out, but for the levels of free O, OH and halogen atoms, which are from separate first-order PBE0 runs in our DFT code.", "thermal_terms": "Ideal gases at 1 bar, of rigid rotors with unscaled harmonic vibrations, each in one conformer. The entropy of modes under about 100 cm⁻¹ is damped by Grimme's formula. All the methods share these terms.", "rates": "Transition-state theory from the free reactants over each saddle, with Eckart's tunnelling. That is in series with their meeting, as hard spheres 5 Å across, and with the products' parting, by detailed balance with such a meeting (or for a single product, with its falling apart at kT/h). They're forward rates, in the limit of high pressure, with any complex in a steady state. An error of 10 kJ/mol changes one eightfold at 300 °C. The shared entropies' error can be tenfold too, and isn't in the spread."}, "known_errors": ["Against measurements on small molecules, ωB97M-V missed three of our five marks. Its reaction enthalpies are off by 7 kJ/mol on average (8%) in 27 cases with no transition metal, which passed, and by 20 (24%) in 14 with one, which missed. Its 16 rates of abstraction are off threefold on average, which passed. Its 12 other rates are off twentyfold, and their changes between like cases by 106%, which missed. The worst are its only two of transition metals: Ti(NMe2)4 with NH3 is ten million times too slow, for no known reason, and Fe(CO)4 with H2, which changes spin, 20,000 times too fast. Its 20 activation energies are off by 7 kJ/mol (42%), which missed. In that order CCSD(T), which lacks that Ti case, is off by 6%, 16%, elevenfold, eightfold and 21%. Four more cases have no calculated rate. Nearly all the rates are of silanes and germanes, and none is of Mo, W, Ru, Rh or Ir, nor of an exchange between centres, a silylation, an addition to an oxo or a transfer of O.", "In 47 random cases with a rate, most of them small, a separate search from other random starts gave one over ten times higher in 1 (2%), by 300,000 times, and over ten times lower in 2.", "DFT refines only the potential's lowest saddle for a stage, unless that fails. "], "molecules": {"Ti(N(CH3)2)3Cp": {"spin": "singlet", "reacting_bonds": ["Ti–C 2.39 Å, order 0.39; summed over that group's 5 donor atoms, 1.74"], "dipole_D": 0.39, "symmetry_number": 1}, "AlCl3": {"spin": "singlet", "reacting_bonds": ["Al–Cl 2.07 Å, order 1.27"], "charges_e": ["Al +0.54"], "dipole_D": 0.0, "symmetry_number": 6}, "Ti(N(CH3)2)3Cl": {"spin": "singlet", "reacting_bonds": ["Ti–Cl 2.28 Å, order 0.99"], "dipole_D": 3.66, "symmetry_number": 3}, "AlCpCl2": {"spin": "singlet", "reacting_bonds": ["Al–C 2.19 Å, order 0.47; summed over that group's 5 donor atoms, 2.18"], "charges_e": ["Al +0.46"], "dipole_D": 4.17, "symmetry_number": 1}}, "reaction_enthalpy_at_298_K_kJ_mol": {"ωB97M-V": -0.5, "PW6B95-D3(BJ)": -4.3, "PBE0-D3(BJ)": -11.2, "r²SCAN-D4": -8.5, "range": "10.7 kJ/mol, of values near zero", "signs": "too near zero to tell"}, "of_which_zero_point_kJ_mol": -1.7, "ωB97M-V_reaction_free_energy_at_1_bar_kJ_mol": {"100 °C": -11.8, "200 °C": -14.4, "300 °C": -16.9, "400 °C": -19.4}, "paths": [{"whole_spin": "singlet", "tries": 296, "path": "The lowest that one search found. A lower one may exist.", "another_search": "Those tries were in two searches, of which the other gave a path that DFT didn't confirm whole.", "stages": [{"imaginary_mode_cm-1": "63i", "enthalpy_over_the_free_reactants_at_298_K_kJ_mol": {"ωB97M-V": 4.3, "PW6B95-D3(BJ)": -3.1, "PBE0-D3(BJ)": -11.0, "r²SCAN-D4": -11.3, "range": "15.6 kJ/mol, of values near zero", "signs": "differ"}, "of_which_zero_point_kJ_mol": 1.1, "entropy_at_298_K_J_mol_K": -185.4, "parting": ["Ti–C 2.50 Å, order 0.26; summed over that group's 5 donor atoms, 0.51", "Al–Cl 2.21 Å, order 0.86"], "forming": ["Ti–Cl 2.99 Å, order 0.29", "Al–C 2.03 Å, order 0.63; summed over that group's 5 donor atoms, 0.83"], "charge_on_the_first_reactants_atoms_e": 0.3, "structure_Å": "Ti 0.00 0.00 0.00; C -1.01 -0.73 2.56; H -2.04 -0.54 2.91; H -0.99 -1.67 2.00; H -0.37 -0.86 3.46; N -0.54 0.38 1.74; C -0.60 1.65 2.43; H -1.64 1.86 2.75; H 0.03 1.64 3.34; H -0.27 2.46 1.78; C -2.97 -0.25 -0.45; H -3.57 0.49 -1.02; H -3.44 -1.24 -0.60; H -3.02 0.01 0.61; N -1.59 -0.26 -0.90; C -1.44 -0.57 -2.31; H -0.37 -0.54 -2.61; H -1.97 0.16 -2.95; H -1.82 -1.58 -2.55; C 1.84 2.08 -0.02; H 2.24 1.32 0.68; H 2.58 2.20 -0.82; H 1.77 3.03 0.55; N 0.54 1.69 -0.54; C -0.02 2.63 -1.48; H 0.63 2.74 -2.37; H -0.13 3.63 -1.02; H -1.01 2.29 -1.81; C 1.78 -2.71 2.09; H 2.44 -2.53 2.94; C 0.90 -3.76 1.94; H 0.78 -4.60 2.63; C 0.19 -3.59 0.71; H -0.50 -4.31 0.27; C 0.61 -2.42 0.10; H 0.41 -2.23 -0.96; C 1.71 -1.87 0.93; H 1.94 -0.80 1.08; Al 3.19 -2.07 -0.45; Cl 4.94 -1.19 0.36; Cl 3.42 -3.98 -1.28; Cl 2.27 -0.62 -1.84"}], "lowest_complexes_found": [{"what": "the reactants' complex", "enthalpy_over_the_free_reactants_at_298_K_kJ_mol": {"ωB97M-V": -181.8, "PW6B95-D3(BJ)": -183.1, "PBE0-D3(BJ)": -175.7, "r²SCAN-D4": -166.0, "range": "17.1 kJ/mol, 10% of their mean size", "signs": "agree"}, "entropy_at_298_K_J_mol_K": -215.7, "parting": ["Ti–C 2.34 Å, order 0.43; summed over that group's 5 donor atoms, 2.10", "Al–Cl 2.13 Å, order 1.04"], "forming": ["Ti–Cl 3.95 Å, order 0.06", "Al–C 3.95 Å, order 0.00"], "other_bonds_between_the_two": ["N–Al 1.94 Å, order 0.66"], "charge_on_the_first_reactants_atoms_e": 0.36}, {"what": "the products' complex", "enthalpy_over_the_free_reactants_at_298_K_kJ_mol": {"ωB97M-V": -51.9, "PW6B95-D3(BJ)": -55.8, "PBE0-D3(BJ)": -63.2, "r²SCAN-D4": -59.5, "range": "11.3 kJ/mol, 20% of their mean size", "signs": "agree"}, "entropy_at_298_K_J_mol_K": -175.7, "parting": ["Ti–C 3.80 Å, order 0.03; summed over that group's 5 donor atoms, 0.06", "Al–Cl 2.19 Å, order 0.77"], "forming": ["Ti–Cl 2.58 Å, order 0.46", "Al–C 1.99 Å, order 0.81; summed over that group's 5 donor atoms, 1.21"], "other_bonds_between_the_two": ["Ti–Cl 2.71 Å, order 0.40"], "charge_on_the_first_reactants_atoms_e": 0.08}]}], "rates": {"caution": "Some of these results are doubtful; see the notes after them.", "°C": [100, 200, 300, 400], "log10_rate_constant_cm3_per_molecule_and_s": {"ωB97M-V": [-16.8, -16.6, -16.5, -16.4], "PW6B95-D3(BJ)": [-15.8, -15.8, -15.8, -15.8], "PBE0-D3(BJ)": [-14.7, -15.0, -15.1, -15.2], "r²SCAN-D4": [-14.7, -14.9, -15.1, -15.2], "range": [2.1, 1.7, 1.4, 1.2]}, "ωB97M-V_log10_chance_per_collision": [-7.2, -7.1, -7.0, -6.9], "ωB97M-V_limited_at_300_°C_by": "a saddle", "ωB97M-V_tunnelling_factor_at_the_highest_saddle": [1.0, 1.0, 1.0, 1.0], "notes_on_the_results": {"caution": ["The other search's path has no rate, and may lie lower, so the real rate may be far higher than the one given."]}}, "doubts": ["Some of these results are doubtful; see the notes after them."], "notes_on_the_results": {"doubts": ["DFT didn't confirm the potential's lowest saddle for a stage of the singlet path, so the one given is from its next, which was up to 39 kJ/mol higher.", "Only one of the two searches found the lowest saddle on the potential, which isn't the one here, and it found no other near it. So this pair's saddles are easily missed, and a far lower one may exist.", "At 100 °C and 1 bar a complex's free energy in ωB97M-V is 90 kJ/mol under both the free reactants' and the products'. So once collisions have cooled it the pair can be held there, and the products may come far more slowly than this rate, which counts only free reactants.", "The other search's path has no rate, and may lie lower, so the real rate may be far higher than the one given."]}, "run_times": ["search over shapes, conformers and spins, with the learned potential OrbMol-v2, 2 runs (29 to 38 atoms): 115 to 296 s each on 16 vCPUs (AMD EPYC).", "ωB97X-D3(BJ) relaxations and vibrations, and single points in four functionals, in PySCF, 2 runs (29 to 38 atoms): 2,543 to 7,321 s each on 16 vCPUs (AMD EPYC).", "search over shapes, conformers and spins, with the learned potential OrbMol-v2, 2 runs (4 to 13 atoms): 13 to 40 s each on 4 vCPUs (AMD EPYC).", "ωB97X-D3(BJ) relaxations and vibrations, and single points in four functionals, in PySCF (4 atoms): 68 s on 4 vCPUs (AMD EPYC).", "ωB97X-D3(BJ) relaxations and vibrations, and single points in four functionals, in PySCF (13 atoms): 547 s on 8 vCPUs (AMD EPYC).", "search for a reaction's path, with the learned potential OrbMol-v2, 2 runs (42 atoms): 3,551 to 5,056 s each on 16 vCPUs (AMD EPYC, Intel Xeon).", "ωB97X-D3(BJ) saddle search and vibrations, and single points in four functionals, in PySCF, 3 runs (42 atoms): 12,731 to 40,694 s each on 32 vCPUs (AMD EPYC).", "ωB97X-D3(BJ) relaxation of a complex, its vibrations, and single points in four functionals, in PySCF, 3 runs (42 atoms): 13,825 to 20,338 s each on 32 vCPUs (AMD EPYC, Intel Xeon)."]}